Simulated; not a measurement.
{"formula": "YSiF7", "space_group": "P2_1", "property": "dielectric response", "method": {"name": "r²SCAN perturbation theory, at 0 K", "program": "dft", "known_error": "In our tests against measurements, in r²SCAN, electronic permittivities of main-group and closed-shell compounds were typically 4% too high (65 crystals), and static ones under 20 were 4% off (85, mostly measured at room temperature)."}, "notes": ["The indices and the reflectance, at normal incidence, hold well below the gap and above the vibrations, and the polarisability is by Clausius and Mossotti's relation. A single permittivity is a mean over directions, and the single index and the reflectance follow from the mean electronic permittivity. The principal indices are listed lowest first, and the birefringence is their spread.", "Tensors have x along a and y in the plane of a and b, and a Born tensor is that of the atom at its site's listed position, with a row for each direction of the field. An element's sites are numbered in the structure's order.", "The listed frequencies are harmonic, at Γ and transverse, with each degenerate set given once. Stability away from Γ wasn't calculated.", "The static permittivity is for a cell that keeps its shape, so it leaves out any part from a piezoelectric strain.", "The remaining notes are on the crystal's structure and ground state.", "The gap of a halide in r²SCAN is typically 25 to 35% too narrow, by our tests."], "structure": {"cell": {"a": 5.729, "b": 5.166, "c": 7.67, "beta": 101.69}, "sites": [["Y", "2a", 0.1661, 0, 0.1877], ["Si", "2a", 0.3053, 0.0175, 0.7191], ["F", "2a", 0.0842, 0.7999, 0.7123], ["F", "2a", 0.105, 0.263, 0.7017], ["F", "2a", 0.0969, 0.6333, 0.0365], ["F", "2a", 0.2646, 0.0054, 0.4958], ["F", "2a", 0.3514, 0.0349, 0.9439], ["F", "2a", 0.485, 0.281, 0.2628], ["F", "2a", 0.48, 0.7413, 0.2801]], "relaxed_in": "r²SCAN", "starting_structure": "a guess, made by putting other elements into another crystal's structure, and relaxing or resizing it with learned potentials"}, "values": {"static_permittivity": 6.25, "electronic_permittivity": 2.1, "ionic_permittivity": 4.15, "refractive_index": 1.45, "principal_refractive_indices": [1.446, 1.448, 1.458], "birefringence": 0.012, "reflectance_below_the_gap": 0.034, "electronic_polarisability_Å3_per_formula_unit": 7.14, "static_permittivity_tensor": [[6.06, 0, -0.27], [0, 6.66, 0], [-0.27, 0, 6.04]], "electronic_permittivity_tensor": [[2.1, 0, 0.02], [0, 2.1, 0], [0.02, 0, 2.12]], "born_charges_e": [{"site": "Y", "mean": 3.74, "tensor": [[3.7, -0.02, 0.12], [-0.13, 3.7, -0.06], [0.1, 0.09, 3.83]]}, {"site": "Si", "mean": 3.85, "tensor": [[3.93, -0.05, -0.1], [0.01, 3.8, -0.02], [-0.04, 0.06, 3.82]]}, {"site": "F1", "mean": -1.04, "tensor": [[-1.22, -0.51, 0.1], [-0.56, -1.18, 0.06], [0.14, 0.1, -0.73]]}, {"site": "F2", "mean": -1.06, "tensor": [[-1.25, 0.56, 0.12], [0.54, -1.19, -0.07], [0.15, -0.1, -0.74]]}, {"site": "F3", "mean": -1.17, "tensor": [[-0.88, -0.22, -0.31], [-0.23, -1.35, -0.52], [-0.29, -0.46, -1.27]]}, {"site": "F4", "mean": -1.12, "tensor": [[-0.69, 0, -0.01], [0, -0.67, -0.04], [0.04, -0.04, -2.0]]}, {"site": "F5", "mean": -1.01, "tensor": [[-0.87, -0.01, 0.35], [-0.01, -0.69, 0.01], [0.24, -0.02, -1.47]]}, {"site": "F6", "mean": -1.09, "tensor": [[-1.32, -0.59, -0.13], [-0.61, -1.23, -0.13], [-0.16, -0.13, -0.71]]}, {"site": "F7", "mean": -1.11, "tensor": [[-1.4, 0.62, -0.14], [0.59, -1.19, 0.1], [-0.18, 0.15, -0.72]]}], "infrared_active_frequencies_cm-1": [47, 52, 95, 109, 110, 120, 148, 159, 180, 180, 186, 188, 194, 205, 214, 220, 247, 250, 259, 262, 278, 281, 284, 300, 306, 373, 379, 384, 395, 405, 406, 421, 435, 470, 481, 484, 488, 489, 493, 502, 503, 510, 591, 683, 684, 701, 713, 718, 725, 731, 744], "permittivity_that_each_adds": [0.0, 0.0, 0.01, 0.0, 0.02, 0.01, 0.09, 0.01, 0.05, 0.67, 0.06, 0.17, 0.64, 0.06, 0.85, 0.01, 0.15, 0.0, 0.02, 0.14, 0.1, 0.02, 0.0, 0.0, 0.01, 0.03, 0.01, 0.02, 0.01, 0.01, 0.02, 0.03, 0.16, 0.0, 0.01, 0.01, 0.0, 0.0, 0.01, 0.01, 0.0, 0.0, 0.01, 0.21, 0.06, 0.06, 0.0, 0.18, 0.15, 0.04, 0.0], "other_optical_frequencies_cm-1": [], "highest_polar_longitudinal_frequency_cm-1": 849}, "ground_state": {"method": "r²SCAN", "program": "dft", "energy_above_hull_meV_per_atom": 10, "magnetic_order": "none"}, "notes_on_the_results": {"notes": ["Of the 4.15 that the ions add to the mean permittivity, 0.85 comes from the vibration at 214 cm⁻¹ (kinetic energy 51% F and 48% Y), 0.67 from that at 180 cm⁻¹ (52% Y and 43% F) and 0.64 from that at 194 cm⁻¹ (50% F and 46% Y). The polar vibrations' mean frequency, weighted by what each adds and taken over inverse squares, is 226 cm⁻¹. That leaves out those under 148 cm⁻¹, which together add only 0.05.", "The lowest optical vibration's kinetic energy is 98% F, and the highest one's 58% Si and 41% F.", "The remaining notes are on the crystal's structure and ground state.", "The crystal lies 10 meV per atom above another structure of this formula, one built by analogy with a form of YPtF₇, in space group P2_1/c."]}, "run_times": {"this_property": ["r²SCAN DFPT Γ-point phonons, permittivity and Born charges with their ground state (18 atoms, 48 k-points, further k-points of its own for the field's response): 43 s on 16 vCPUs (AMD EPYC)."]}}